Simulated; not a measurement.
{"material": "I4/mmm SrO₂(001) on Pm-3m SrTiO₃(100)", "family": "junctions of semiconductors and insulators", "design": {"substrate": "SrTiO3", "film": "SrO2", "fit": 1}, "method": "One abrupt interface between two stoichiometric slabs in vacuum, at 0 K, with the film strained to the substrate. Indices are on the axes of each space group's standard setting. Each crystal was relaxed beforehand in r²SCAN+rVV10 in VASP. The learned potential PET-MAD ranked its faces and endings, and with D3 chose the arrangement, and but for magnetic metals and some other magnets set the film's thinning and inner displacements and each slab's far face, which DFT holds as they are. r²SCAN+rVV10 in our DFT code (PAW, 480 eV, dipole correction) relaxed up to 6 Å on each side of the interface, and the same atoms of each slab alone, for up to three pairs of endings. The values are those of the pair with the highest work of separation less the cost of its two cuts, which is the potential's less what the bare slabs gain in DFT. Band edges are those of the unstrained bulk crystals in HSE06, plus any spin–orbit shift from r²SCAN in VASP, lined up by the atoms' potentials in each slab's middle, and followed to the interface along any field there.", "check_against_measurements": {"summary": "The valence offsets were compared with published measurements on 103 pairs, whatever face was measured, and the conduction offsets on 40, many of them derived from measured gaps. They were 0.91 and 0.93 eV off (root mean square). Half of the valence offsets were within 0.38 eV, but 19 missed by over 1 eV, and the worst by 3.9 eV. Sorted afterwards, those with a face that is said to be made neutral by a partly filled plane, or with a warning of a field, did no better than predicting no change, and those with a gap of over 6 eV were about 1.2 eV off. The work and the dipole are unchecked. About a fifth of the library was added after this comparison: most of its magnets, ordered alloys and semimetals, every crystal of over 24 atoms, and those with Pr, Nd or a noble gas.", "properties": {"valence offset": {"bar": "missed, with a mean error in a change of 0.92 eV, against a bar of 0.35 and 1.76 for predicting no change", "least_change_taken_as_resolved": "0.95 eV"}, "conduction offset": {"bar": "missed, with a mean error in a change of 0.70 eV, against a bar of 0.35 and 1.42 for predicting no change", "least_change_taken_as_resolved": "0.95 eV"}}}, "known_limit": "Our DFT code often warns that a k-mesh, which is shifted off Γ, lacks the crystal's symmetry. For 107 bulk crystals with that warning, the HSE06 gaps were within 0.1 eV of VASP's. Its effect on the slabs is untested.", "warnings": ["Nothing tests how far the two crystals would react in time, or whether this interface could be grown. Other faces, endings or oxygen contents can give very different values."], "substrate": {"formula": "SrTiO3", "space_group": "Pm-3m", "lattice_lengths_A": [3.902, 3.902, 3.902], "face": "(100)", "cells_in_the_ending": 1, "outer_planes_before_relaxing": "TiO₂, SrO at 2.0 Å", "on_the_relaxed_bare_face": "each element's outermost atom lies at a depth of 0.0 Å for O, 0.1 Å for Ti and 1.8 Å for Sr", "hse06_gap_eV": 3.34, "r2scan_rvv10_gap_without_spin_orbit_coupling_eV": 2.27, "spin_orbit_coupling_included": true, "bare_ionisation_energy_eV": 7.11, "bare_electron_affinity_eV": 3.77}, "film": {"formula": "SrO2", "space_group": "I4/mmm", "lattice_lengths_A": [3.532, 3.532, 6.64], "face": "(001)", "cells_in_the_ending": 1, "outer_planes_before_relaxing": "O, Sr at 0.7 Å, O at 1.5 Å", "on_the_relaxed_bare_face": "each element's outermost atom lies at a depth of 0.0 Å for O and 0.8 Å for Sr", "note": "The lattice lengths are the unstrained crystal's, and the bare levels the strained film's.", "hse06_gap_eV": 4.7, "r2scan_rvv10_gap_without_spin_orbit_coupling_eV": 3.46, "spin_orbit_coupling_included": true, "bare_ionisation_energy_eV": 5.95, "bare_electron_affinity_eV": 1.25}, "fit": "5 cells of SrO₂(001) on 4 of SrTiO₃(100), with [2-10] along [010], in 60.9 Å² and 190 atoms; the film is strained by −1.2% and −1.2% in the plane and +0.9% along its normal", "values": {"valence_offset_eV": 0.7, "conduction_offset_eV": 2.07, "work_of_separation_J_per_m2": 0.6, "shortest_distance_across_A": 2.46, "interface_dipole_eV": -0.45, "alignment": "staggered (type II), with the lower conduction edge in SrTiO₃ and the higher valence edge in SrO₂"}, "standard_errors": {}, "definitions": {"valence_offset_eV": "The film's valence edge less the substrate's.", "conduction_offset_eV": "The film's conduction edge less the substrate's.", "work_of_separation_J_per_m2": "The energy to part the interface into two relaxed slabs, with the film still strained.", "shortest_distance_across_A": "The shortest distance between an atom of the substrate and one of the film.", "interface_dipole_eV": "How far joining raises the film's levels against the substrate's, from where a common vacuum level puts them."}, "search": ["the learned potential PET-MAD, with D3's dispersion, relaxed 32 placings of 2 pairs of endings, and has a work of separation of 0.60 J/m² for this one", "SrTiO₃ ends, before relaxing and in one cell of its face, in TiO₂, SrO at 2.0 Å", "SrO₂ ends, before relaxing and in one cell of its face, in O, Sr at 0.7 Å, O at 1.5 Å"], "other_endings": ["in the same DFT with SrTiO₃ ending in SrO, TiO₂ at 2.0 Å, which ranks 0.10 J/m² behind: valence offset −1.02 eV, conduction offset +0.35 eV, dipole +0.34 eV and work of separation 0.50 J/m², with a bare ionisation energy of 4.60 eV for SrTiO₃ and Sr–O nearest across (its joined cell's furthest atom, of Sr, moved 0.50 Å)"], "bonding": "shortest distance across 2.46 Å (O–Ti, the film's atom first); contacts within 1.17 times their covalent radii and 0.7 Å of both atoms' shortest: O–Ti 6.6 per nm² at 2.46–2.51 Å, Sr–O 6.6 per nm² at 2.88–2.95 Å", "structure": {"cell_A": [[7.804, 0.0, 0.0], [0.0, 7.804, 0.0], [0.0, 0.0, 51.2]], "symbols": "Sr O Ti O O Sr O Ti O O Sr O Ti O O Sr O Ti O O Sr O Ti O O Sr O Ti O O Sr O Ti O O Sr O Ti O O Sr O Ti O O Sr O Ti O O Sr O Ti O O Sr O Ti O O Sr O Ti O O Sr O Ti O O Sr O Ti O O Sr O Ti O O Sr O Ti O O Sr O Ti O O Sr O Ti O O Sr O Ti O O O Sr O O Sr O O Sr O O Sr O O Sr O O Sr O O Sr O O Sr O O Sr O O Sr O O Sr O O Sr O O Sr O O Sr O O Sr O O Sr O O Sr O O Sr O O Sr O O Sr O O Sr O O Sr O O Sr O O Sr O O Sr O O Sr O O Sr O O Sr O O Sr O O Sr O", "substrate_atoms": 100, "positions_from_the_learned_potential_A": [[0.0, 0.0, 6.81], [1.95, 1.95, 6.6], [1.95, 1.95, 8.51], [7.8, 1.95, 8.55], [1.95, 7.8, 8.55], [0.0, 0.0, 10.56], [1.95, 1.95, 10.52], [1.95, 1.95, 12.45], [0.0, 1.95, 12.45], [1.95, 0.0, 12.45], [0.0, 0.0, 14.4], [1.95, 1.95, 14.4], [1.95, 1.95, 16.35], [0.0, 1.95, 16.35], [1.95, 0.0, 16.35], [0.0, 0.0, 18.3], [1.95, 1.95, 18.3], [1.96, 1.99, 20.23], [7.8, 1.88, 20.29], [2.02, 7.8, 20.28], [0.0, 0.03, 22.21], [2.02, 2.1, 22.18], [1.79, 2.09, 24.03], [7.78, 1.91, 23.92], [1.93, 0.02, 23.92], [0.0, 3.9, 6.81], [1.95, 5.85, 6.6], [1.95, 5.85, 8.51], [7.8, 5.85, 8.55], [1.95, 3.9, 8.55], [0.0, 3.9, 10.56], [1.95, 5.85, 10.52], [1.95, 5.85, 12.45], [0.0, 5.85, 12.45], [1.95, 3.9, 12.45], [0.0, 3.9, 14.4], [1.95, 5.85, 14.4], [1.95, 5.85, 16.35], [0.0, 5.85, 16.35], [1.95, 3.9, 16.35], [0.0, 3.9, 18.3], [1.95, 5.85, 18.3], [1.94, 5.87, 20.23], [0.02, 5.9, 20.29], [1.89, 3.9, 20.19], [7.79, 3.92, 22.24], [2.11, 5.79, 22.19], [2.09, 6.0, 24.04], [0.05, 5.84, 23.93], [1.92, 3.94, 24.23], [3.91, 0.0, 6.81], [5.85, 1.95, 6.6], [5.85, 1.95, 8.51], [3.9, 1.95, 8.55], [5.85, 7.8, 8.55], [3.9, 0.0, 10.56], [5.85, 1.95, 10.52], [5.85, 1.95, 12.45], [3.9, 1.95, 12.45], [5.85, 0.0, 12.45], [3.9, 0.0, 14.4], [5.85, 1.95, 14.4], [5.85, 1.95, 16.35], [3.9, 1.95, 16.35], [5.85, 0.0, 16.35], [3.9, 0.0, 18.3], [5.85, 1.95, 18.3], [5.84, 1.99, 20.23], [3.9, 1.99, 20.19], [5.81, 7.78, 20.29], [3.9, 0.04, 22.25], [5.69, 2.0, 22.2], [5.7, 1.93, 24.06], [3.84, 1.88, 24.23], [5.9, 7.71, 23.95], [3.91, 3.9, 6.81], [5.85, 5.85, 6.6], [5.85, 5.85, 8.51], [3.9, 5.85, 8.55], [5.85, 3.9, 8.55], [3.9, 3.9, 10.56], [5.85, 5.85, 10.52], [5.85, 5.85, 12.45], [3.9, 5.85, 12.45], [5.85, 3.9, 12.45], [3.9, 3.9, 14.4], [5.85, 5.85, 14.4], [5.85, 5.85, 16.35], [3.9, 5.85, 16.35], [5.85, 3.9, 16.35], [3.9, 3.9, 18.3], [5.85, 5.85, 18.3], [5.81, 5.87, 20.23], [3.92, 5.78, 20.19], [5.93, 3.88, 20.19], [3.89, 3.93, 22.35], [5.8, 5.67, 22.2], [6.01, 5.87, 24.04], [3.95, 5.87, 24.25], [5.87, 3.76, 24.28], [1.52, 4.7, 44.6], [2.3, 7.04, 43.8], [1.52, 4.7, 43.09], [2.29, 7.05, 41.22], [3.08, 1.58, 40.47], [2.3, 7.05, 39.73], [3.08, 1.58, 37.88], [2.3, 7.05, 37.13], [3.08, 1.58, 36.38], [2.3, 7.05, 34.53], [3.08, 1.58, 33.78], [2.3, 7.05, 33.03], [3.08, 1.58, 31.18], [2.29, 7.04, 30.44], [3.08, 1.55, 29.69], [2.25, 6.87, 27.79], [3.18, 1.56, 27.1], [2.22, 7.05, 26.29], [3.08, 1.57, 44.6], [3.86, 3.92, 43.8], [3.08, 1.58, 43.09], [3.85, 3.93, 41.22], [4.64, 6.27, 40.47], [3.86, 3.92, 39.73], [4.64, 6.27, 37.88], [3.86, 3.93, 37.13], [4.64, 6.27, 36.38], [3.86, 3.92, 34.53], [4.64, 6.27, 33.78], [3.86, 3.92, 33.03], [4.64, 6.27, 31.18], [3.86, 3.93, 30.43], [4.64, 6.3, 29.69], [3.86, 3.92, 27.97], [4.53, 6.27, 27.06], [3.85, 3.91, 26.48], [6.2, 3.14, 44.6], [6.98, 5.48, 43.8], [6.2, 3.14, 43.09], [6.98, 5.49, 41.22], [7.76, 0.02, 40.47], [6.98, 5.49, 39.73], [7.76, 0.02, 37.88], [6.98, 5.49, 37.13], [7.76, 0.02, 36.38], [6.98, 5.49, 34.53], [7.76, 0.02, 33.78], [6.98, 5.49, 33.03], [7.76, 0.02, 31.18], [6.97, 5.49, 30.44], [7.76, 0.02, 29.69], [6.8, 5.55, 27.77], [7.76, 0.02, 27.09], [6.99, 5.55, 26.27], [7.76, 0.01, 44.6], [0.74, 2.36, 43.8], [7.76, 0.02, 43.09], [0.73, 2.37, 41.22], [1.52, 4.71, 40.47], [0.74, 2.36, 39.73], [1.52, 4.7, 37.88], [0.74, 2.36, 37.13], [1.52, 4.71, 36.38], [0.74, 2.36, 34.53], [1.52, 4.71, 33.78], [0.74, 2.36, 33.03], [1.52, 4.7, 31.18], [0.75, 2.36, 30.44], [1.48, 4.71, 29.69], [0.9, 2.3, 27.8], [1.5, 4.59, 27.08], [0.73, 2.28, 26.3], [4.64, 6.26, 44.6], [5.42, 0.8, 43.8], [4.64, 6.26, 43.09], [5.42, 0.81, 41.22], [6.2, 3.15, 40.47], [5.42, 0.8, 39.73], [6.2, 3.14, 37.88], [5.42, 0.8, 37.13], [6.2, 3.14, 36.38], [5.42, 0.8, 34.53], [6.2, 3.14, 33.78], [5.42, 0.8, 33.03], [6.2, 3.14, 31.18], [5.43, 0.81, 30.44], [6.23, 3.15, 29.69], [5.48, 0.97, 27.79], [6.21, 3.25, 27.09], [5.5, 0.8, 26.29]], "relaxed_positions_A": [[0.0, 0.0, 6.81], [1.95, 1.95, 6.6], [1.95, 1.95, 8.51], [7.8, 1.95, 8.55], [1.95, 7.8, 8.55], [0.0, 0.0, 10.56], [1.95, 1.95, 10.52], [1.95, 1.95, 12.45], [0.0, 1.95, 12.45], [1.95, 0.0, 12.45], [0.0, 0.0, 14.4], [1.95, 1.95, 14.4], [1.95, 1.95, 16.35], [0.0, 1.95, 16.35], [1.95, 0.0, 16.35], [0.0, 0.0, 18.3], [1.95, 1.95, 18.3], [1.99, 1.95, 20.24], [7.78, 1.91, 20.29], [1.98, 7.82, 20.29], [0.01, 0.02, 22.23], [2.0, 2.1, 22.19], [1.8, 2.08, 24.05], [7.77, 1.91, 23.93], [1.93, 0.02, 23.93], [0.0, 3.9, 6.81], [1.95, 5.85, 6.6], [1.95, 5.85, 8.51], [7.8, 5.85, 8.55], [1.95, 3.9, 8.55], [0.0, 3.9, 10.56], [1.95, 5.85, 10.52], [1.95, 5.85, 12.45], [0.0, 5.85, 12.45], [1.95, 3.9, 12.45], [0.0, 3.9, 14.4], [1.95, 5.85, 14.4], [1.95, 5.85, 16.35], [0.0, 5.85, 16.35], [1.95, 3.9, 16.35], [0.0, 3.9, 18.3], [1.95, 5.85, 18.3], [1.96, 5.83, 20.24], [0.01, 5.89, 20.29], [1.9, 3.92, 20.19], [7.8, 3.91, 22.25], [2.11, 5.8, 22.2], [2.08, 6.0, 24.05], [0.04, 5.84, 23.94], [1.91, 3.94, 24.24], [3.91, 0.0, 6.81], [5.85, 1.95, 6.6], [5.85, 1.95, 8.51], [3.9, 1.95, 8.55], [5.85, 7.8, 8.55], [3.9, 0.0, 10.56], [5.85, 1.95, 10.52], [5.85, 1.95, 12.45], [3.9, 1.95, 12.45], [5.85, 0.0, 12.45], [3.9, 0.0, 14.4], [5.85, 1.95, 14.4], [5.85, 1.95, 16.35], [3.9, 1.95, 16.35], [5.85, 0.0, 16.35], [3.9, 0.0, 18.3], [5.85, 1.95, 18.3], [5.86, 1.98, 20.24], [3.89, 1.99, 20.19], [5.81, 7.79, 20.29], [3.91, 0.02, 22.26], [5.7, 1.99, 22.21], [5.72, 1.92, 24.07], [3.84, 1.89, 24.24], [5.89, 7.72, 23.96], [3.91, 3.9, 6.81], [5.85, 5.85, 6.6], [5.85, 5.85, 8.51], [3.9, 5.85, 8.55], [5.85, 3.9, 8.55], [3.9, 3.9, 10.56], [5.85, 5.85, 10.52], [5.85, 5.85, 12.45], [3.9, 5.85, 12.45], [5.85, 3.9, 12.45], [3.9, 3.9, 14.4], [5.85, 5.85, 14.4], [5.85, 5.85, 16.35], [3.9, 5.85, 16.35], [5.85, 3.9, 16.35], [3.9, 3.9, 18.3], [5.85, 5.85, 18.3], [5.84, 5.86, 20.24], [3.91, 5.82, 20.2], [5.9, 3.89, 20.2], [3.9, 3.92, 22.36], [5.8, 5.68, 22.21], [6.0, 5.85, 24.05], [3.95, 5.87, 24.26], [5.88, 3.78, 24.28], [1.51, 4.69, 44.57], [2.3, 7.04, 43.78], [1.52, 4.7, 43.06], [2.29, 7.05, 41.2], [3.07, 1.58, 40.45], [2.3, 7.04, 39.71], [3.08, 1.58, 37.86], [2.3, 7.04, 37.11], [3.08, 1.58, 36.36], [2.3, 7.04, 34.51], [3.08, 1.58, 33.76], [2.3, 7.04, 33.01], [3.08, 1.58, 31.16], [2.29, 7.03, 30.42], [3.08, 1.54, 29.67], [2.24, 6.86, 27.78], [3.19, 1.57, 27.1], [2.21, 7.05, 26.29], [3.07, 1.57, 44.57], [3.86, 3.92, 43.78], [3.08, 1.58, 43.06], [3.85, 3.93, 41.2], [4.63, 6.26, 40.45], [3.86, 3.92, 39.71], [4.64, 6.26, 37.86], [3.86, 3.92, 37.11], [4.64, 6.26, 36.36], [3.86, 3.92, 34.51], [4.64, 6.26, 33.76], [3.86, 3.92, 33.01], [4.64, 6.26, 31.16], [3.86, 3.92, 30.4], [4.64, 6.3, 29.67], [3.86, 3.92, 27.96], [4.53, 6.27, 27.06], [3.85, 3.92, 26.48], [6.2, 3.13, 44.57], [6.98, 5.48, 43.78], [6.2, 3.14, 43.06], [6.97, 5.49, 41.2], [7.76, 0.02, 40.45], [6.98, 5.48, 39.71], [7.76, 0.02, 37.86], [6.98, 5.48, 37.11], [7.76, 0.02, 36.36], [6.98, 5.48, 34.51], [7.76, 0.02, 33.76], [6.98, 5.48, 33.01], [7.76, 0.02, 31.16], [6.97, 5.49, 30.42], [7.76, 0.02, 29.67], [6.79, 5.55, 27.78], [7.76, 0.02, 27.09], [7.0, 5.56, 26.28], [7.76, 0.01, 44.57], [0.74, 2.35, 43.78], [7.76, 0.01, 43.06], [0.73, 2.37, 41.2], [1.51, 4.7, 40.45], [0.74, 2.36, 39.71], [1.52, 4.7, 37.86], [0.74, 2.36, 37.11], [1.52, 4.7, 36.36], [0.74, 2.36, 34.51], [1.52, 4.7, 33.76], [0.74, 2.36, 33.01], [1.52, 4.7, 31.16], [0.75, 2.36, 30.42], [1.47, 4.71, 29.67], [0.91, 2.3, 27.8], [1.5, 4.59, 27.09], [0.73, 2.28, 26.3], [4.64, 6.26, 44.57], [5.42, 0.79, 43.78], [4.64, 6.26, 43.06], [5.41, 0.8, 41.2], [6.2, 3.14, 40.45], [5.42, 0.8, 39.71], [6.2, 3.14, 37.86], [5.42, 0.8, 37.11], [6.2, 3.14, 36.36], [5.42, 0.8, 34.51], [6.2, 3.14, 33.76], [5.42, 0.8, 33.01], [6.2, 3.14, 31.16], [5.43, 0.81, 30.42], [6.24, 3.14, 29.67], [5.49, 0.98, 27.79], [6.21, 3.25, 27.09], [5.5, 0.79, 26.3]], "largest_force_eV_per_A": 0.055}, "run_times": ["structure search with the learned potential PET-MAD and D3 (190 atoms): 600 s on 16 vCPUs (AMD EPYC).", "r²SCAN+rVV10 potentials and edges of a bulk crystal in our DFT code, 2 runs (3 to 5 atoms): 4 to 7 s each on 16 vCPUs (AMD EPYC, Intel Xeon).", "HSE06 band edges of a bulk crystal in our DFT code, 2 runs (3 to 5 atoms): 5 to 8 s each on 16 vCPUs (Intel Xeon).", "r²SCAN+rVV10 relaxation of a slab in our DFT code, 5 runs (90 to 190 atoms): 45 to 714 s each on 16 vCPUs (AMD EPYC, Intel Xeon).", "r²SCAN+rVV10 single point of a slab in our DFT code, 5 runs (90 to 190 atoms): 76 to 581 s each on 16 vCPUs (AMD EPYC)."]}